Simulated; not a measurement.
{"series": "Defects on a site of Sb in zinc-blende GaSb, at the charge +1", "what_changes": "the guest", "about": "These values are gathered from the members' own records, and the series may have further members that aren't given here. A pair of members is compared in the methods that have both. The methods disagree on it if two put it in opposite orders, each by more than any stated margin, and it's otherwise too close to tell if one is within that margin. Signs are counted likewise. A percentage is null where the mean size is within the margin. Agreement between methods doesn't show that they're right.", "quantities": [{"quantity": "the relaxation volume with the Fermi level tied to the conduction band's edge, in Å³", "methods_and_checks": ["Plane-wave PAW DFT, from supercells' stresses, with each method on its own lattice. Against measurements, and as a share of their mean size, HSE06 missed the volumes of 12 dopants in Si, Ge, GaAs and diamond by 20% on average, the pressure shifts of 16 levels in Si, Ge, GaAs and InP by 19%, and the traceless dipoles of 6 defects in Si and diamond by 26%, with every clear sign right. Most of those levels' shifts are largely the band's own. No other host was checked, and so no oxide or nitride."], "members": [{"member": "O on a site of Sb", "HSE06": 2.3, "DD-r²SCAN": 1.3, "r²SCAN": 0.8}, {"member": "S on a site of Sb", "HSE06": 12.3, "DD-r²SCAN": 11.4, "r²SCAN": 10.9}, {"member": "Te on a site of Sb", "HSE06": 30.6, "DD-r²SCAN": 29.6, "r²SCAN": 29.2}, {"member": "a vacancy of Sb", "HSE06": 14.2, "DD-r²SCAN": 11.9, "r²SCAN": 10.9}], "agreement": {"margin": 0.7, "all methods": {"on_each_member's_sign": {"agree": 4, "disagree": 0}, "on_each_pair's_order": {"agree": 5, "disagree": 0, "too_close_to_tell": 1}}, "DD-r²SCAN against HSE06": {"on_each_member's_sign": {"agree": 4, "disagree": 0}, "on_each_pair's_order": {"agree": 5, "disagree": 0, "too_close_to_tell": 1}, "mean_difference": -1.3, "mean_absolute_difference_as_percent_of_the_mean_size": 8.8, "mean_absolute_difference_in_changes_between_members_as_percent_of_their_mean_size": 4.8}, "r²SCAN against HSE06": {"on_each_member's_sign": {"agree": 4, "disagree": 0}, "on_each_pair's_order": {"agree": 5, "disagree": 0, "too_close_to_tell": 1}, "mean_difference": -1.9, "mean_absolute_difference_as_percent_of_the_mean_size": 12.8, "mean_absolute_difference_in_changes_between_members_as_percent_of_their_mean_size": 6.7}}}]}